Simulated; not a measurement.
{"subject": "Diffusion of Cl in place of Cu, with one Cu vacancy, along the (101)[010] symmetric tilt boundary of CuAl2 (θ phase)", "series": ["Vacancies, alone or with a guest, diffusing along the (101)[010] symmetric tilt boundary of CuAl2 (θ phase), in which the moving element changes", "Diffusion of Cl in place of Cu, with one Cu vacancy, along grain boundaries of CuAl2 (θ phase), in which the boundary changes"], "method": "Plane-wave PAW r²SCAN, at a cutoff of 450 eV, with no spin–orbit coupling, zero-point energy, tunnelling or entropy. The periodic cell has 168 sites and one defect, 9.8 Å from its images. Its size is fixed, as are the atoms at its second boundary, 13.3 Å away. The perfect crystal's cell has 96 sites, and meshes that are about as dense. A learned potential proposed the defect's forms and the hops between them, some of several atoms at once, within about 4.5 Å of the boundary. An optimiser of ours then relaxed on r²SCAN's forces the forms that might be lowest, and the forms and saddles of the lowest routes, aiming at 0.03 eV/Å, on 4 k-points and with a Gaussian smearing of 0.25 eV. Those runs had no spin. It passed by those of the host's hops that the potential, corrected by the case's DFT results, put about 0.3 eV or more under their route's top. Hops in which atoms pass from site to site in a ring round the cell, or that take an antisite about half its width from the rest of the defect, were left out. Each relaxed hop was traced from end to end, in steps that move no atom by more than about 1 Å, so a short one may have no points but its ends and its top. No frequencies were calculated. Each energy is a single point on 23 k-points, with a search for lower electronic states, extrapolated from a smearing of 0.15 eV. There the program solves a few k-points and interpolates to the rest, and the search's trials take a coarser mesh. The other methods are such single points on r²SCAN's deciding structures, on 23 k-points, scaled to their own volume of CuAl2: PBEsol (390 eV, lengths × 1.0011) and RPBE (390 eV, lengths × 1.0199). Lengths, charges and moments are r²SCAN's. A route is a chain of hops that carries Cl on without end, at least partly along the named direction, and its migration barrier is its highest point over that defect's lowest form. A guest and its vacancy or extra atom travel together, within about half the cell's width, so routes on which they part are left out. Of the host's atoms only Cu was sent from site to site, so forms and routes with antisites weren't sought, though any that turned up count. They could raise or lower the barrier. Each migration barrier counts from the lowest state in its own cell, so where the boundary binds the mover it can have a higher one than the crystal and still carry more.", "known_errors": "In random cases without a gap, a second search, twice as hard and on another potential, changed the easiest direction's value by 0.03 eV on average (2% of the mean value), and by over 0.1 eV in 4 of 32, and the other direction's by 0.02 eV on average (1% of the mean value), and by over 0.1 eV in 3 of 32. In tests, mostly of metals' grain boundaries, a new search in a cell of about twice the area changed the easiest direction's value by 0.15 eV on average (8% of the mean value), and by over 0.1 eV in 7 of 12, and the other direction's by 0.13 eV on average (6% of the mean value), and by over 0.1 eV in 3 of 11. One ordered boundary or interface at 0 K isn't a real one, which is more disordered and has many routes. ", "lab_check": "Too few measurements could be compared to pass or fail our migration barriers in conducting compounds. The mean error of r²SCAN was 1.56 eV for 3 loosely measured activation energies of guests in films of TiN (205% of their size, with all of ours too high). Such measurements disagree widely, and a film may have open gaps between its grains.", "clean_boundary": {"method": "r²SCAN", "crystal": "θ phase", "disorientation_deg": 77.37, "energy_J_m2": 0.232, "excess_volume_A": 0.16, "work_of_separation_J_m2": 2.21, "roomiest_hole_radius_A": 1.97, "roomiest_hole_radius_in_the_bulk_A": 1.85, "repeat_in_coincidence_cells": 1, "found_by": "A search of 2,770 trials on interatomic potentials, ranked by the learned PET-MAD, varied the grains' slide, the boundary's number of atoms and its repeat, at the crystal's composition. r²SCAN relaxed the lowest candidates, and this is the lowest of those that ended soundly, or the simplest that ties with it. Another form lies within 3% of its energy."}, "doubts": ["At the boundary a lone Cu vacancy's lowest route passes through antisites in r²SCAN. Those weren't sought systematically beside the guest, so the guest's barrier may be too high, and its values don't compare with that vacancy's.", "Some of these results are doubtful; see the notes after them."], "in_the_perfect_crystal": [{"defect": "Cl in place of Cu, with one Cu vacancy", "searched": {"PET-MAD": {"starts": 111, "forms": 48, "paths": 224}, "r²SCAN": {"forms": 7, "paths": 4, "further_tops_looked_at": 10}}, "forms": [{"form": "A", "Cl": {"neighbours_A": {"Al": [2.32, 2.51, 2.54]}, "next_atom_beyond_those_A": 2.87, "Voronoi_volume_A3": 19.0, "from_the_nearest_Cu_site_A": 2.43}, "antisites": ["Al on Cu, 2.4 Å from the empty site"], "atoms_between_sites": ["Cl"], "element_of_the_empty_site": "Cu", "emptiest_Cu_site_before_it_was_emptied": {"neighbours_A": {"Cu": [2.4, 2.4], "Al": [2.56, 2.56, 2.56, 2.56, 2.56, 2.56, 2.56, 2.56]}, "next_atom_beyond_those_A": 4.24, "Voronoi_volume_A3": 12.1}, "nearest_atom_to_that_site_now_A": 2.17, "Cl_to_that_A": 2.43, "host_atoms_well_off_their_sites": 1, "over_the_lowest_form_eV": {"r²SCAN": 0.0}}, {"form": "B", "Cl": {"neighbours_A": {"Al": [2.31, 2.52, 2.54]}, "next_atom_beyond_those_A": 2.89, "Voronoi_volume_A3": 19.3, "from_the_nearest_Cu_site_A": 2.42}, "antisites": ["Al on Cu, 4.9 Å from the empty site"], "atoms_between_sites": ["Cl"], "element_of_the_empty_site": "Cu", "emptiest_Cu_site_before_it_was_emptied": {"neighbours_A": {"Cu": [2.4, 2.4], "Al": [2.56, 2.56, 2.56, 2.56, 2.56, 2.56, 2.56, 2.56]}, "next_atom_beyond_those_A": 4.24, "Voronoi_volume_A3": 12.1}, "nearest_atom_to_that_site_now_A": 2.35, "Cl_to_that_A": 2.42, "host_atoms_well_off_their_sites": 1, "over_the_lowest_form_eV": {"r²SCAN": 0.06}}, {"form": "C", "Cl": {"neighbours_A": {"Cu": [2.49, 3.09], "Al": [2.49, 2.63, 2.82, 2.86, 3.11]}, "next_atom_beyond_those_A": 3.2, "Voronoi_volume_A3": 18.7, "from_the_nearest_Cu_site_A": 2.01}, "antisites": ["Al on Cu, 4.9 Å from the empty site"], "atoms_between_sites": ["Cl"], "element_of_the_empty_site": "Cu", "emptiest_Cu_site_before_it_was_emptied": {"neighbours_A": {"Cu": [2.4, 2.4], "Al": [2.56, 2.56, 2.56, 2.56, 2.56, 2.56, 2.56, 2.56]}, "next_atom_beyond_those_A": 4.24, "Voronoi_volume_A3": 12.1}, "nearest_atom_to_that_site_now_A": 0.13, "Cl_to_that_A": 3.33, "host_atoms_well_off_their_sites": 1, "over_the_lowest_form_eV": {"r²SCAN": 0.17}}, {"form": "D", "Cl": {"neighbours_A": {"Al": [2.39, 2.39, 2.41]}, "next_atom_beyond_those_A": 2.76, "Voronoi_volume_A3": 18.2, "from_the_nearest_Cu_site_A": 2.72}, "antisites": ["Al on Cu, 2.6 Å from the empty site", "Al on Cu, 4.2 Å from the empty site"], "atoms_between_sites": ["Cl"], "element_of_the_empty_site": "Al", "emptiest_Cu_site_before_it_was_emptied": {"neighbours_A": {"Cu": [2.4, 2.4], "Al": [2.56, 2.56, 2.56, 2.56, 2.56, 2.56, 2.56, 2.56]}, "next_atom_beyond_those_A": 4.24, "Voronoi_volume_A3": 12.1}, "nearest_atom_to_that_site_now_A": 0.16, "Cl_to_that_A": 2.72, "host_atoms_well_off_their_sites": 2, "over_the_lowest_form_eV": {"r²SCAN": 1.2}}], "main_hops": [{"hop": 1, "between_forms": ["D", "B"], "atoms_that_move_A": [["Al", 2.33], ["Al", 2.23]], "Al_at_the_top": {"neighbours_A": {"Cu": [2.34, 2.44], "Al": [2.66, 2.67, 2.74, 2.8, 2.82, 2.84, 2.91], "Cl": [2.81]}, "next_atom_beyond_those_A": 3.84, "Voronoi_volume_A3": 15.4}, "top_over_its_two_ends_eV": {"r²SCAN": [0.11, 1.24]}, "top_over_the_lowest_form_eV": {"r²SCAN": 1.3}}, {"hop": 2, "between_forms": ["one that isn't listed", "one that isn't listed"], "atoms_that_move_A": [["Cl", 2.91]], "Cl_at_the_top": {"neighbours_A": {"Al": [2.25, 2.25]}, "next_atom_beyond_those_A": 2.94, "Voronoi_volume_A3": 20.4}, "top_over_the_lowest_form_eV": {"r²SCAN": 1.32}}, {"hop": 3, "between_forms": ["D", "C"], "atoms_that_move_A": [["Al", 2.31], ["Cl", 1.73]], "Cl_at_the_top": {"neighbours_A": {"Al": [2.4, 2.41, 2.41]}, "next_atom_beyond_those_A": 2.77, "Voronoi_volume_A3": 18.4}, "top_over_its_two_ends_eV": {"r²SCAN": [0.17, 1.2]}, "top_over_the_lowest_form_eV": {"r²SCAN": 1.37}}], "lowest_route_in_any_direction": {"hops_in_a_repeat": 20, "repeat_A": 4.8, "highest_hop": 3, "migration_barrier_eV": {"r²SCAN": 1.37, "PBEsol": 1.33, "RPBE": 1.17}}}], "at_the_boundary": [{"defect": "Cl in place of Cu, with one Cu vacancy", "searched": {"PET-MAD": {"starts": 383, "forms": 213, "paths": 459}, "r²SCAN": {"forms": 12, "paths": 9, "further_tops_looked_at": 12}}, "forms": [{"form": "A", "Cl": {"height_A": 0.0, "neighbours_A": {"Al": [2.45, 2.45, 2.69, 2.9]}, "next_atom_beyond_those_A": 3.29, "Voronoi_volume_A3": 20.6, "from_the_nearest_Cu_site_A": 2.81}, "antisites": ["Al on Cu, 4.9 Å from the empty site"], "atoms_between_sites": ["Al", "Al", "Cl"], "element_of_the_empty_site": "Cu", "emptiest_Cu_site_before_it_was_emptied": {"height_A": 0.0, "neighbours_A": {"Al": [2.46, 2.48, 2.53, 2.56, 2.56, 2.64, 2.66, 2.66], "Cu": [2.49, 2.49]}, "next_atom_beyond_those_A": 4.18, "Voronoi_volume_A3": 12.6}, "nearest_atom_to_that_site_now_A": 0.2, "Cl_to_that_A": 3.06, "host_atoms_well_off_their_sites": 1, "over_the_lowest_form_eV": {"r²SCAN": 0.0}}, {"form": "B", "Cl": {"height_A": 0.04, "neighbours_A": {"Al": [2.34, 2.44, 2.57]}, "next_atom_beyond_those_A": 3.26, "Voronoi_volume_A3": 20.7, "from_the_nearest_Cu_site_A": 2.85}, "emptiest_Cu_site_before_it_was_emptied": {"height_A": 1.96, "neighbours_A": {"Al": [2.4, 2.5, 2.53, 2.56, 2.58, 2.59, 2.66, 2.72], "Cu": [2.41, 2.49]}, "next_atom_beyond_those_A": 3.91, "Voronoi_volume_A3": 12.4}, "nearest_atom_to_that_site_now_A": 1.34, "Cl_to_that_A": 3.54, "host_atoms_well_off_their_sites": 3, "over_the_lowest_form_eV": {"r²SCAN": 0.81}}, {"form": "C", "Cl": {"height_A": 1.46, "neighbours_A": {"Al": [2.3, 2.49, 2.54]}, "next_atom_beyond_those_A": 2.93, "Voronoi_volume_A3": 19.1, "from_the_nearest_Cu_site_A": 2.31}, "emptiest_Cu_site_before_it_was_emptied": {"height_A": 0.0, "neighbours_A": {"Al": [2.46, 2.48, 2.53, 2.56, 2.56, 2.64, 2.66, 2.66], "Cu": [2.49, 2.49]}, "next_atom_beyond_those_A": 4.18, "Voronoi_volume_A3": 12.6}, "nearest_atom_to_that_site_now_A": 2.26, "Cl_to_that_A": 6.09, "over_the_lowest_form_eV": {"r²SCAN": 1.84}}, {"form": "D", "Cl": {"height_A": 1.54, "neighbours_A": {"Al": [2.36, 2.48, 2.51, 2.84, 2.9]}, "next_atom_beyond_those_A": 3.39, "Voronoi_volume_A3": 19.7, "from_the_nearest_Cu_site_A": 2.5}, "emptiest_Cu_site_before_it_was_emptied": {"height_A": 0.0, "neighbours_A": {"Al": [2.46, 2.48, 2.53, 2.56, 2.56, 2.64, 2.66, 2.66], "Cu": [2.49, 2.49]}, "next_atom_beyond_those_A": 4.18, "Voronoi_volume_A3": 12.6}, "nearest_atom_to_that_site_now_A": 1.86, "Cl_to_that_A": 2.5, "host_atoms_well_off_their_sites": 2, "over_the_lowest_form_eV": {"r²SCAN": 1.85}}], "main_hops": [{"hop": 1, "between_forms": ["B", "D"], "atoms_that_move_A": [["Al", 2.14], ["Cl", 1.79]], "Cl_at_the_top": {"height_A": 0.82, "neighbours_A": {"Al": [2.17, 2.52]}, "next_atom_beyond_those_A": 2.82, "Voronoi_volume_A3": 19.4}, "top_over_its_two_ends_eV": {"r²SCAN": [1.42, 0.38]}, "top_over_the_lowest_form_eV": {"r²SCAN": 2.23}}, {"hop": 2, "between_forms": ["one that isn't listed", "one that isn't listed"], "atoms_that_move_A": [["Cu", 2.48], ["Al", 0.97], ["Al", 0.8]], "Cu_at_the_top": {"height_A": 1.14, "neighbours_A": {"Al": [2.35, 2.39, 2.4, 2.41]}, "next_atom_beyond_those_A": 2.7, "Voronoi_volume_A3": 15.9}, "top_over_the_lowest_form_eV": {"r²SCAN": 2.42}}, {"hop": 3, "between_forms": ["C", "D"], "atoms_that_move_A": [["Cu", 2.62]], "Cu_at_the_top": {"height_A": 0.88, "neighbours_A": {"Al": [2.42, 2.48, 2.5, 2.72, 2.73], "Cu": [2.46, 2.78, 3.02], "Cl": [2.98]}, "next_atom_beyond_those_A": 3.18, "Voronoi_volume_A3": 15.6}, "top_over_its_two_ends_eV": {"r²SCAN": [0.62, 0.61]}, "top_over_the_lowest_form_eV": {"r²SCAN": 2.46}}], "lowest_route_along_[010]": {"highest_hop": 3, "migration_barrier_eV": {"r²SCAN": 2.46, "PBEsol": 2.43, "RPBE": 2.13}}, "lowest_route_along_[-101]": {"highest_hop": 3, "migration_barrier_eV": {"r²SCAN": 2.46, "PBEsol": 2.43, "RPBE": 2.13}}}], "result": {"in the perfect crystal": {"migration_barrier_eV": {"r²SCAN": 1.37, "PBEsol": 1.33, "RPBE": 1.17}}, "along [010]": {"migration_barrier_eV": {"r²SCAN": 2.46, "PBEsol": 2.43, "RPBE": 2.13}}, "along [-101]": {"migration_barrier_eV": {"r²SCAN": 2.46, "PBEsol": 2.43, "RPBE": 2.13}}, "segregation_energy_eV_negative_if_bound": {"r²SCAN": -1.46, "PBEsol": -1.16, "RPBE": -1.18}, "easiest_top_over_the_lowest_state_in_the_perfect_crystal_eV": {"r²SCAN": 0.99, "PBEsol": 1.27, "RPBE": 0.94}, "easiest_direction_less_the_perfect_crystal_eV": {"r²SCAN": 1.09, "PBEsol": 1.1, "RPBE": 0.96}, "agreement": "The methods agree on the sign. In r²SCAN, PBEsol and RPBE the migration barrier is higher along the boundary. They span 0.14 eV, or 13% of the largest.", "with_the_segregation_energy_counted": {"about": "That difference plus the segregation energy is the change in the activation energy of the flux that this defect carries, while it's dilute and in equilibrium with the perfect crystal. A strongly bound one soon fills its sites, and then gains less. Another defect may carry more.", "easiest_direction_less_the_perfect_crystal_eV": {"r²SCAN": -0.37, "PBEsol": -0.06, "RPBE": -0.22}, "agreement": "The methods agree on the sign. In r²SCAN, PBEsol and RPBE that flux has a lower activation energy along the boundary. They span 0.31 eV, or 84% of the largest."}, "log10_rates": {"about": "The common logarithm of (kT/h) exp(−E/kT), per second, with that migration barrier as E. The prefactor is assumed, and entropies and correlation are left out, so it may be off by a few powers of ten. It's for a defect that is already there.", "at_100_C": {"easiest direction": {"r²SCAN": -20.3, "PBEsol": -19.9, "RPBE": -15.9, "spread": 4.4}, "perfect crystal": {"r²SCAN": -5.6, "PBEsol": -5.1, "RPBE": -2.9, "spread": 2.7}}, "at_400_C": {"easiest direction": {"r²SCAN": -5.3, "PBEsol": -5.0, "RPBE": -2.8, "spread": 2.5}, "perfect crystal": {"r²SCAN": 2.9, "PBEsol": 3.2, "RPBE": 4.4, "spread": 1.5}}}}, "structures": {"of": "Cl in place of Cu, with one Cu vacancy, at the boundary, relaxed in r²SCAN", "cell_A": [[9.0021, -3.8423, 0.0], [6.0014, 7.6847, 0.0], [0.0, 0.0, 26.5595]], "boundary_at_z_A": 13.28, "symbols": "Al Al Al Al Al Al Al Al Al Al Al Al Al Al Al Al Cu Cu Cu Cu Cu Cu Cu Cu Cu Cu Cu Cu Al Al Al Al Al Al Al Al Al Al Al Al Al Al Al Al Al Al Al Al Al Al Al Al Al Al Al Al Al Al Al Al Al Al Al Al Al Al Al Al Al Al Al Al Al Al Al Al Al Al Al Al Al Al Al Al Al Al Al Al Al Al Al Al Al Al Al Al Al Al Al Al Al Al Al Al Al Al Al Al Al Al Al Al Al Al Al Al Al Al Al Al Al Al Al Al Cu Cu Cu Cu Cu Cu Cu Cu Cu Cu Cu Cu Cu Cu Cu Cu Cu Cu Cu Cu Cu Cu Cu Cu Cu Cu Cu Cu Cu Cu Cu Cu Cu Cu Cu Cu Cu Cu Cu Cu Cu Cu Cl", "lowest_form_A": [[1.08, 3.94, 0.0], [-2.0, 4.81, 0.0], [-0.94, 2.45, 1.57], [-0.94, 2.45, 24.99], [7.08, 3.94, 0.0], [4.01, 4.81, 0.0], [5.07, 2.45, 1.57], [5.07, 2.45, 24.99], [4.08, 7.78, 0.0], [1.0, 8.65, 0.0], [2.07, 6.29, 1.57], [2.07, 6.29, 24.99], [10.08, 7.78, 0.0], [7.01, 8.65, 0.0], [8.07, 6.29, 1.57], [8.07, 6.29, 24.99], [0.04, 6.2, 0.0], [-0.03, 0.06, 1.96], [-0.03, 0.06, 24.6], [6.04, 6.2, 0.0], [5.97, 0.06, 1.96], [5.97, 0.06, 24.6], [3.04, 10.04, 0.0], [2.97, 3.9, 1.96], [2.97, 3.9, 24.6], [9.04, 10.04, 0.0], [8.97, 3.9, 1.96], [8.97, 3.9, 24.6], [-0.9, 5.44, 2.36], [0.96, 3.93, 3.49], [-2.04, 3.09, 4.17], [-0.96, 5.44, 5.35], [2.05, 4.59, 6.02], [-2.04, 3.1, 7.18], [0.97, 2.25, 7.87], [2.07, 4.6, 9.06], [-0.98, 3.81, 9.7], [1.01, 2.28, 10.79], [1.17, 5.45, 11.58], [-2.93, 5.16, 13.28], [2.08, 2.81, 13.28], [1.17, 5.44, 14.99], [1.01, 2.28, 15.77], [-0.98, 3.81, 16.87], [2.06, 4.6, 17.5], [0.97, 2.25, 18.7], [-2.04, 3.1, 19.39], [2.05, 4.59, 20.54], [-0.96, 5.43, 21.22], [-2.04, 3.09, 22.4], [0.96, 3.93, 23.08], [-0.9, 5.43, 24.2], [5.1, 5.43, 2.36], [6.96, 3.92, 3.49], [3.96, 3.09, 4.16], [5.04, 5.44, 5.35], [8.06, 4.58, 6.02], [3.97, 3.1, 7.2], [6.99, 2.27, 7.88], [8.06, 4.6, 9.08], [5.05, 3.76, 9.75], [6.95, 2.3, 10.84], [7.15, 5.55, 11.6], [4.82, 3.76, 13.29], [7.53, 3.48, 13.28], [7.14, 5.55, 14.96], [6.95, 2.3, 15.72], [5.05, 3.76, 16.81], [8.06, 4.61, 17.48], [6.99, 2.26, 18.68], [3.98, 3.1, 19.36], [8.05, 4.59, 20.54], [5.05, 5.44, 21.21], [3.97, 3.09, 22.4], [6.96, 3.93, 23.08], [5.1, 5.43, 24.2], [2.1, 9.27, 2.36], [3.96, 7.76, 3.48], [0.95, 6.92, 4.16], [2.04, 9.27, 5.33], [5.04, 8.42, 6.01], [0.97, 6.93, 7.22], [3.97, 6.09, 7.88], [5.06, 8.41, 8.99], [2.07, 7.62, 9.74], [4.0, 6.14, 10.94], [4.34, 9.48, 11.39], [1.69, 7.52, 13.28], [4.54, 7.55, 13.28], [4.35, 9.49, 15.18], [3.99, 6.14, 15.63], [2.07, 7.62, 16.82], [5.05, 8.42, 17.58], [3.97, 6.09, 18.69], [0.97, 6.94, 19.34], [5.04, 8.43, 20.55], [2.04, 9.27, 21.23], [0.96, 6.92, 22.4], [3.96, 7.76, 23.09], [2.1, 9.27, 24.2], [8.1, 9.28, 2.36], [9.97, 7.77, 3.48], [6.95, 6.93, 4.16], [8.05, 9.28, 5.33], [11.04, 8.44, 6.01], [6.96, 6.93, 7.2], [9.95, 6.08, 7.87], [11.05, 8.46, 9.02], [8.04, 7.63, 9.72], [9.94, 6.15, 10.9], [9.85, 9.07, 11.61], [7.69, 7.77, 13.29], [11.53, 6.28, 13.28], [9.85, 9.06, 14.96], [9.94, 6.15, 15.66], [8.04, 7.63, 16.84], [11.05, 8.46, 17.54], [9.96, 6.09, 18.7], [6.97, 6.93, 19.36], [11.05, 8.43, 20.55], [8.05, 9.27, 21.23], [6.96, 6.93, 22.4], [9.97, 7.77, 23.08], [8.1, 9.27, 24.2], [-0.01, 1.59, 3.8], [0.01, 3.09, 5.68], [0.01, 4.6, 7.54], [0.03, 6.1, 9.46], [0.02, 7.68, 11.34], [0.01, 7.68, 15.22], [0.03, 6.1, 17.11], [0.01, 4.6, 19.02], [0.01, 3.09, 20.89], [-0.0, 1.59, 22.76], [6.0, 1.6, 3.8], [6.01, 3.1, 5.68], [6.02, 4.6, 7.56], [6.01, 6.11, 9.44], [6.02, 7.72, 11.33], [6.01, 7.72, 15.24], [6.01, 6.11, 17.12], [6.01, 4.6, 19.01], [6.01, 3.1, 20.88], [6.0, 1.6, 22.76], [3.0, 5.43, 3.8], [3.0, 6.92, 5.66], [3.0, 8.43, 7.52], [2.99, 9.96, 9.38], [2.94, 11.52, 11.27], [3.08, 5.49, 13.28], [2.94, 11.53, 15.3], [2.99, 9.96, 17.18], [3.0, 8.43, 19.05], [3.0, 6.92, 20.9], [3.0, 5.43, 22.76], [9.0, 5.43, 3.8], [9.0, 6.92, 5.67], [9.01, 8.43, 7.52], [9.04, 9.96, 9.38], [9.06, 11.51, 11.32], [9.09, 5.56, 13.29], [9.06, 11.51, 15.24], [9.03, 9.97, 17.18], [9.01, 8.43, 19.04], [9.0, 6.92, 20.9], [9.0, 5.43, 22.76], [-0.16, 4.3, 13.28]], "top_of_the_easiest_route_A": [[1.08, 3.94, 0.0], [-2.0, 4.81, 0.0], [-0.94, 2.45, 1.57], [-0.94, 2.45, 24.99], [7.08, 3.94, 0.0], [4.01, 4.81, 0.0], [5.07, 2.45, 1.57], [5.07, 2.45, 24.99], [4.08, 7.78, 0.0], [1.0, 8.65, 0.0], [2.07, 6.29, 1.57], [2.07, 6.29, 24.99], [10.08, 7.78, 0.0], [7.01, 8.65, 0.0], [8.07, 6.29, 1.57], [8.07, 6.29, 24.99], [0.04, 6.2, 0.0], [-0.03, 0.06, 1.96], [-0.03, 0.06, 24.6], [6.04, 6.2, 0.0], [5.97, 0.06, 1.96], [5.97, 0.06, 24.6], [3.04, 10.04, 0.0], [2.97, 3.9, 1.96], [2.97, 3.9, 24.6], [9.04, 10.04, 0.0], [8.97, 3.9, 1.96], [8.97, 3.9, 24.6], [-0.89, 5.43, 2.36], [0.98, 3.93, 3.49], [-2.02, 3.1, 4.15], [-0.93, 5.43, 5.33], [2.07, 4.6, 6.02], [-2.01, 3.1, 7.18], [1.03, 2.28, 7.85], [2.1, 4.66, 9.08], [-0.94, 3.8, 9.65], [1.05, 2.23, 10.77], [0.63, 4.85, 11.62], [-1.21, 3.72, 13.49], [1.84, 3.02, 13.27], [0.86, 5.26, 14.82], [0.9, 2.27, 15.68], [-0.94, 3.74, 16.83], [2.01, 4.61, 17.47], [0.96, 2.26, 18.7], [-2.06, 3.1, 19.38], [2.03, 4.59, 20.53], [-0.97, 5.44, 21.22], [-2.05, 3.09, 22.4], [0.96, 3.92, 23.08], [-0.9, 5.43, 24.21], [5.1, 5.43, 2.36], [6.97, 3.93, 3.48], [3.98, 3.09, 4.15], [5.07, 5.44, 5.33], [8.07, 4.59, 5.98], [3.99, 3.1, 7.17], [7.02, 2.24, 7.89], [8.13, 4.58, 8.9], [5.2, 3.63, 9.64], [7.07, 2.31, 11.04], [7.49, 5.34, 11.42], [4.27, 4.24, 13.3], [6.82, 3.62, 13.51], [7.44, 5.75, 15.17], [6.94, 2.25, 15.84], [4.97, 3.82, 16.88], [8.02, 4.57, 17.57], [6.94, 2.24, 18.71], [3.94, 3.09, 19.36], [8.03, 4.58, 20.56], [5.02, 5.43, 21.23], [3.94, 3.08, 22.4], [6.96, 3.93, 23.08], [5.09, 5.44, 24.2], [2.11, 9.28, 2.36], [3.98, 7.78, 3.49], [0.98, 6.94, 4.16], [2.08, 9.28, 5.32], [5.08, 8.43, 6.02], [0.97, 6.93, 7.15], [4.01, 6.08, 7.88], [5.14, 8.45, 9.02], [1.75, 7.88, 9.57], [4.39, 5.78, 11.04], [4.43, 9.48, 11.53], [1.99, 7.74, 14.08], [5.7, 6.44, 13.32], [4.01, 9.18, 14.96], [3.9, 6.15, 15.54], [2.0, 7.59, 16.88], [5.02, 8.45, 17.55], [3.93, 6.09, 18.7], [0.93, 6.93, 19.37], [5.03, 8.43, 20.55], [2.03, 9.28, 21.24], [0.95, 6.93, 22.4], [3.95, 7.77, 23.09], [2.09, 9.28, 24.2], [8.11, 9.27, 2.35], [9.98, 7.77, 3.48], [6.98, 6.94, 4.16], [8.07, 9.28, 5.33], [11.08, 8.43, 6.0], [7.02, 6.93, 7.18], [10.05, 6.14, 7.83], [11.12, 8.45, 9.08], [8.16, 7.6, 9.71], [10.07, 6.28, 10.98], [10.29, 9.4, 11.69], [8.18, 7.81, 12.77], [10.87, 7.26, 13.35], [10.43, 9.59, 14.86], [10.02, 6.12, 15.71], [8.02, 7.65, 16.91], [11.03, 8.45, 17.53], [9.95, 6.08, 18.71], [6.94, 6.94, 19.39], [11.02, 8.43, 20.56], [8.03, 9.28, 21.23], [6.95, 6.92, 22.41], [9.96, 7.77, 23.08], [8.1, 9.27, 24.2], [0.02, 1.59, 3.8], [0.03, 3.09, 5.67], [0.05, 4.63, 7.54], [0.06, 6.15, 9.53], [0.04, 1.39, 13.35], [-0.18, 7.58, 15.13], [0.01, 6.12, 17.12], [-0.02, 4.6, 19.02], [-0.01, 3.09, 20.9], [-0.01, 1.59, 22.76], [6.02, 1.6, 3.78], [6.02, 3.07, 5.66], [6.04, 4.6, 7.49], [6.12, 6.07, 9.4], [6.15, 7.65, 11.25], [8.94, 3.26, 12.4], [5.96, 6.09, 17.17], [5.97, 4.61, 19.06], [5.98, 3.08, 20.89], [6.0, 1.59, 22.77], [3.02, 5.44, 3.8], [3.03, 6.94, 5.68], [3.07, 8.44, 7.56], [3.07, 9.98, 9.46], [3.16, 11.56, 11.38], [5.97, 7.68, 15.37], [3.05, 11.55, 15.33], [3.0, 9.94, 17.17], [2.99, 8.44, 19.05], [2.98, 6.93, 20.9], [2.98, 5.43, 22.76], [9.01, 5.44, 3.78], [9.04, 6.94, 5.66], [9.05, 8.44, 7.53], [9.1, 9.96, 9.39], [9.0, 11.49, 11.27], [9.15, 5.53, 13.33], [8.92, 11.54, 15.28], [9.01, 9.94, 17.1], [8.98, 8.44, 19.03], [8.99, 6.93, 20.9], [8.99, 5.43, 22.77], [2.83, 7.35, 11.73]]}, "notes_on_the_results": {"doubts": ["For Cl in place of Cu, with one Cu vacancy, at the boundary: its lowest form has an atom on another element's site, and might come apart. Such forms weren't sought systematically, so other cells may have one that was missed. In r²SCAN, at the relaxations' settings, it lies 0.80 eV under the lowest relaxed form with none, from which its barriers would be that much lower. The relaxed hops of its routes don't pass that form, so its barriers assume equilibrium between the forms, and leaving it may take more.", "For Cl in place of Cu, with one Cu vacancy, at the boundary: its route along [010] passes a form with an atom on another element's site, and such routes weren't sought systematically.", "For Cl in place of Cu, with one Cu vacancy, at the boundary: its route along [-101] passes a form with an atom on another element's site, and such routes weren't sought systematically.", "For Cl in place of Cu, with one Cu vacancy, in the perfect crystal: its lowest form has an atom on another element's site, and might come apart. Such forms weren't sought systematically, so other cells may have one that was missed. The relaxed hops of its routes don't pass that form, so its barriers assume equilibrium between the forms, and leaving it may take more.", "For Cl in place of Cu, with one Cu vacancy, in the perfect crystal: its route in any direction passes a form with an atom on another element's site, and such routes weren't sought systematically."]}, "run_times": ["search for forms and paths on the learned potential PET-MAD (167 atoms): 6,701 s on 16 vCPUs (Intel Xeon).", "r²SCAN relaxations of forms, paths and saddles in the DFT code, 14 runs (167 atoms): 9 to 147 s each on one H100.", "force constants on the learned potential PET-MAD, from which DFT's optimiser starts, 7 runs (167 atoms): 43 to 250 s each on 8 vCPUs (AMD EPYC, Intel Xeon).", "search for forms and paths on the learned potential PET-MAD, 17 runs (95 to 167 atoms): 2 to 2,061 s each on 8 vCPUs (AMD EPYC, Intel Xeon).", "r²SCAN single point, with a search for lower electronic states, in the DFT code, 7 runs (167 atoms): 29 to 32 s each on one H100.", "PBEsol stresses of the perfect crystal, for its lattice, in the DFT code (6 atoms): 51 s on 16 vCPUs (AMD EPYC).", "PBEsol single point, with a search for lower electronic states, in the DFT code, 4 runs (167 to 168 atoms): 19 to 27 s each on one H100.", "RPBE stresses of the perfect crystal, for its lattice, in the DFT code (6 atoms): 49 s on 16 vCPUs (AMD EPYC).", "RPBE single point, with a search for lower electronic states, in the DFT code, 4 runs (167 to 168 atoms): 19 to 29 s each on one H100.", "r²SCAN single point, with a search for lower electronic states, in the DFT code (168 atoms): 33 s on one H200.", "r²SCAN relaxations of forms, paths and saddles in the DFT code, 10 runs (95 atoms): 142 to 507 s each on 8 vCPUs (AMD EPYC, AMD EPYC 9755).", "r²SCAN single point, with a search for lower electronic states, in the DFT code, 8 runs (95 to 96 atoms): 247 to 669 s each on 8 vCPUs (AMD EPYC, AMD EPYC 9755, Intel Xeon).", "PBEsol single point, with a search for lower electronic states, in the DFT code, 4 runs (95 to 96 atoms): 145 to 199 s each on 8 vCPUs (AMD EPYC, AMD EPYC 9755).", "RPBE single point, with a search for lower electronic states, in the DFT code, 4 runs (95 to 96 atoms): 126 to 188 s each on 8 vCPUs (AMD EPYC, AMD EPYC 9755)."]}